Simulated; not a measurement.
{"property": "wetting of a surface by a metal: the energies of its first pseudomorphic layers", "metal": "Ti", "substrate": "monolayer MoS₂", "series": ["Whole layers on monolayer MoS₂, by the metal", "Whole layers of Ti, by the substrate"], "slab": "It's one free-standing layer. Its cell has 3 atoms.", "method": "Plane-wave PAW DFT, with a dipole correction, a 15×15 k-mesh and 0.15 eV of Gaussian smearing, from which the energies are extrapolated to none. r²SCAN+rVV10 (cutoff 450 eV) chose the structures. PBEsol (420 eV) and rev-vdW-DF2 (420 eV) relaxed those again wherever they give a value, with no wider search. Each of these has its own lattice constant. In the DFT code each final energy had a search for lower electronic states with collinear spins, which doesn't try every magnetic order. There is no spin–orbit, zero-point or thermal term, and no vibrations were calculated. The free atom is in each method's lowest state, which needn't be the real atom's.", "search": "Each layer has one atom in the face's smallest cell. It was relaxed from several symmetric places on each of the lowest stacks so far. Each method then relaxed the best again from a shifted start with no symmetry, while the other places may be saddles. Structures in which the metal tears the sheet weren't searched for, and can lie lower. The face's smallest cell allows nothing with a longer period, such as a slightly denser or looser layer, a dislocation, a ripple, or an alloy or antiferromagnetic order within a layer, any of which could lie lower. The clean face is unreconstructed too, which favours wetting where the real one reconstructs.", "definitions": "A layer's energy is the best stack's with it less the best without it, for each atom, over the unstrained bulk metal. If the first is negative, a whole layer is lower than large islands on this bare surface, so the metal wets it in equilibrium. If it's positive, this pseudomorphic layer alone doesn't wet.", "known_errors": "This method missed our own mark against measurements. In r²SCAN+rVV10 the first layer's sign gave the observed growth in 29 of 35 pairs, and wrongly said 'wets' in 1 and 'does not wet' in 5, while guessing that metals alone are wetted gets 29. Most of the latter misses are cobalt's. Real growth needn't be in equilibrium, and no nitride or carbide was among those pairs. On twelve of their own faces, metals' layers, which should be zero, were within 0.04 eV of it (about 1% of their cohesive energies). The smallest cell can hold a layer that isn't stable. ", "layers'_energies_over_the_bulk_metal_eV": {"layer 1": {"r²SCAN+rVV10": 0.67, "PBEsol": 0.64, "rev-vdW-DF2": 0.71}, "layer 2": {"r²SCAN+rVV10": -0.06, "PBEsol": 0.0, "rev-vdW-DF2": -0.04}, "layer 3": {"r²SCAN+rVV10": 0.19, "PBEsol": 0.11, "rev-vdW-DF2": 0.13}}, "agreement_on_the_sign": {"layer 1": "all 3 methods agree", "layer 2": "too close to tell, as a value is within 0.04 eV of zero", "layer 3": "all 3 methods agree"}, "first_layer's_change_of_the_surface_energy_J_per_m2": {"r²SCAN+rVV10": 1.23, "PBEsol": 1.21, "rev-vdW-DF2": 1.31}, "first_layer's_binding_against_free_atoms_eV": {"r²SCAN+rVV10": 4.2, "PBEsol": 5.18, "rev-vdW-DF2": 4.67}, "free_atom's_unpaired_electrons": {"r²SCAN+rVV10": 4.0, "PBEsol": 4.0, "rev-vdW-DF2": 3.5}, "bulk_metal_cohesive_energy_eV": {"r²SCAN+rVV10": 4.87, "PBEsol": 5.82, "rev-vdW-DF2": 5.38}, "in_r²SCAN+rVV10": {"surface_cell_ang": [[3.172, 0.0], [1.586, 2.747]], "bulk_metal": "hcp, with a = 2.928 Å and c = 4.625 Å", "principal_strains_of_the_layers_percent": {"against its own hcp (0001)": [8.3, 8.3]}, "clean_slab": {"highest_filled_and_lowest_empty_level_on_the_mesh_from_the_vacuum_eV": [-6.16, -4.39]}, "with 1 layer": {"neighbours_beneath_from_the_first_layer_up": ["3 S at 2.34 Å, and straight above Mo at a depth of 3.18 Å"], "top_layer's_other_places_over_this_one_eV": {"3 S at 2.45 Å": 0.77, "1 S at 2.46 Å, and straight above S at a depth of 2.46 Å": 0.94}, "bader_charges_from_the_first_layer_up_e": [0.87], "Hirshfeld_moments_from_the_first_layer_up_muB": [1.03], "top_layer's_d_band_centre_within_-10_to_8_eV_of_the_Fermi_level_eV": 0.73, "work_function_eV": 3.97, "atoms_ang": ["S 1.586 0.916 1.990", "Mo 0.000 0.000 3.513", "S 1.586 0.916 5.225", "Ti 4.759 2.747 6.689"]}, "with 2 layers": {"neighbours_beneath_from_the_first_layer_up": ["3 S at 2.41 Å, and straight above Mo at a depth of 3.28 Å", "3 Ti at 2.77 Å"], "bader_charges_from_the_first_layer_up_e": [0.59, 0.08], "Hirshfeld_moments_from_the_first_layer_up_muB": [-0.15, 1.27], "top_layer's_d_band_centre_within_-10_to_8_eV_of_the_Fermi_level_eV": 1.09, "work_function_eV": 3.95, "atoms_ang": ["S 1.586 0.916 1.966", "Mo 0.000 0.000 3.489", "S 1.586 0.916 5.203", "Ti 4.759 2.747 6.772", "Ti 7.931 4.579 8.856"]}, "with 3 layers": {"neighbours_beneath_from_the_first_layer_up": ["3 S at 2.38 Å, and straight above Mo at a depth of 3.23 Å", "3 Ti at 2.88 Å", "3 Ti at 2.77 Å, and straight above Ti at a depth of 4.31 Å"], "bader_charges_from_the_first_layer_up_e": [0.74, 0.07, -0.09], "Hirshfeld_moments_from_the_first_layer_up_muB": [-0.01, -0.27, 1.14], "top_layer's_d_band_centre_within_-10_to_8_eV_of_the_Fermi_level_eV": 1.04, "work_function_eV": 3.96, "atoms_ang": ["S 1.586 0.916 1.960", "Mo 0.000 0.000 3.482", "S 1.586 0.916 5.201", "Ti 4.759 2.747 6.715", "Ti 7.931 4.579 8.943", "Ti 9.517 5.495 11.021"]}}, "run_times": ["r²SCAN+rVV10 scan of a sheet's lattice constant in the DFT code (3 atoms): 13 s on 8 vCPUs (AMD EPYC).", "r²SCAN+rVV10 relaxation of a clean slab (3 atoms): 16 s on 16 vCPUs (AMD EPYC).", "r²SCAN+rVV10 relaxation of whole layers, with the search for lower states, in the DFT code, 31 runs (4 to 6 atoms): 36 to 407 s each on 8 vCPUs (AMD EPYC, Intel Xeon).", "r²SCAN+rVV10 relaxation of whole layers from a shifted start, with no symmetry, in the DFT code, 3 runs (4 to 6 atoms): 38 to 69 s each on 8 vCPUs (AMD EPYC).", "PBEsol scan of a sheet's lattice constant in the DFT code (3 atoms): 12 s on 8 vCPUs (AMD EPYC).", "PBEsol relaxation of a clean slab (3 atoms): 4 s on 16 vCPUs (AMD EPYC).", "PBEsol relaxation of whole layers, with the search for lower states, in the DFT code, 3 runs (4 to 6 atoms): 19 to 53 s each on 8 vCPUs (AMD EPYC).", "PBEsol relaxation of whole layers from a shifted start, with no symmetry, in the DFT code, 3 runs (4 to 6 atoms): 17 to 22 s each on 8 vCPUs (AMD EPYC).", "rev-vdW-DF2 scan of a sheet's lattice constant in the DFT code (3 atoms): 16 s on 8 vCPUs (AMD EPYC).", "rev-vdW-DF2 relaxation of a clean slab (3 atoms): 4 s on 16 vCPUs (AMD EPYC).", "rev-vdW-DF2 relaxation of whole layers, with the search for lower states, in the DFT code, 3 runs (4 to 6 atoms): 23 to 50 s each on 8 vCPUs (AMD EPYC).", "rev-vdW-DF2 relaxation of whole layers from a shifted start, with no symmetry, in the DFT code, 3 runs (4 to 6 atoms): 18 to 22 s each on 8 vCPUs (AMD EPYC).", "r²SCAN+rVV10 single point of a clean slab, with the search for lower states, in the DFT code (3 atoms): 15 s on 16 vCPUs (AMD EPYC).", "r²SCAN+rVV10 states of a free atom in the DFT code (1 atoms): 146 s on 8 vCPUs (AMD EPYC).", "r²SCAN+rVV10 relaxation of a bulk metal in the DFT code (2 atoms): 12 s on 8 vCPUs (AMD EPYC).", "PBEsol single point of a clean slab, with the search for lower states, in the DFT code (3 atoms): 12 s on 16 vCPUs (AMD EPYC).", "PBEsol states of a free atom in the DFT code (1 atoms): 24 s on 8 vCPUs (AMD EPYC).", "PBEsol relaxation of a bulk metal in the DFT code (2 atoms): 9 s on 8 vCPUs (AMD EPYC).", "rev-vdW-DF2 single point of a clean slab, with the search for lower states, in the DFT code (3 atoms): 10 s on 16 vCPUs (AMD EPYC).", "rev-vdW-DF2 states of a free atom in the DFT code (1 atoms): 72 s on 8 vCPUs (AMD EPYC).", "rev-vdW-DF2 relaxation of a bulk metal in the DFT code (2 atoms): 9 s on 8 vCPUs (AMD EPYC)."]}